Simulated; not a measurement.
{"series": "Core-level shifts of the host's atoms around a guest on a site of O next to W on a site of Hf in Hf₀.₅Zr₀.₅O₂ in hafnia's polar orthorhombic form, with Hf and Zr in alternate (001) planes", "what_changes": "the guest and the charge, and with them at times the shape or the kind of site", "about": "These values are gathered from the members' own records, and the series may have further members that aren't given here. A pair of members is compared in the methods that have both. The methods disagree on it if two put it in opposite orders, each by more than any stated margin, and it's otherwise too close to tell if one is within that margin. Signs are counted likewise. A percentage is null where the mean size is within the margin. Agreement between methods doesn't show that they're right.", "quantities": [{"quantity": "the Hf 4f shift of the defect's own Hf, or else of the one whose bonds it changes most, or if our count of bonds finds none, of the one within 5.5 Å that has the largest initial-state shift, against its own site in the perfect crystal (or, if it's on none, the mean of the sites), in eV", "methods_and_checks": ["Each is a ΔSCF shift in VASP, with a whole core hole, on r²SCAN's structure in a cell of 144 sites, and is positive for a higher binding energy. A small v is a vacancy. This method missed its lab check: r²SCAN's shifts of hosts' atoms were a mean 56% off those measured for the same bonds at surfaces, at interfaces and in films, mostly too large at charged defects and too small at neutral ones, and its shifts of guests were 89% off. That of Si–H in silicon had the wrong sign, and no metal's line was checked. In our tests on a few gas molecules, this PAW file for Hf, with its frozen core, made Hf 4f shifts from the HfO₂ molecule's line about 0.3 eV (19%) larger than all-electron ΔSCF's in PySCF."], "members": [{"member": "C_O–W_Hf(-2)", "note": "The Hf is on or near a site of its own, 2.2 Å from the nearest part of the defect, and has 6 O at 2.08 to 2.21 Å and 1 C at 2.25 Å. The site of O that holds C is of kind 2 of 4, which has 2 Hf at 2.13 to 2.25 Å and 2 Zr at 2.13 to 2.26 Å in the perfect crystal. With the hole the far atoms feel only part of the charge that they do of a hole in the perfect crystal (67% in r²SCAN and 68% in PBEsol). So some charge may have fallen towards that hole, or another final state may lie close by, and this shift is less sure.", "r²SCAN": -0.95, "HSE06": -0.96, "PBEsol": -0.9}, {"member": "C_O–W_Hf(0)", "note": "The Hf is on or near a site of its own, 2.3 Å from the nearest part of the defect, and has 6 O at 2.04 to 2.24 Å and 1 C at 2.28 Å. The site of O that holds C is of kind 3 of 4, which has 2 Hf at 2.04 to 2.13 Å and 1 Zr at 2.17 Å in the perfect crystal.", "r²SCAN": -0.26, "HSE06": -0.24, "PBEsol": -0.24}, {"member": "N_O–W_Hf(+1)", "note": "The Hf is on or near a site of its own, 2.3 Å from the nearest part of the defect, and has 6 O at 2.03 to 2.24 Å and 1 N at 2.30 Å. The site of O that holds N is of kind 3 of 4, which has 2 Hf at 2.04 to 2.13 Å and 1 Zr at 2.17 Å in the perfect crystal.", "r²SCAN": 0.13, "HSE06": 0.15, "PBEsol": 0.13}], "agreement": {"margin": 0.1, "all methods": {"on_each_member's_sign": {"agree": 3, "disagree": 0}, "on_each_pair's_order": {"agree": 3, "disagree": 0}}, "HSE06 against r²SCAN": {"on_each_member's_sign": {"agree": 3, "disagree": 0}, "on_each_pair's_order": {"agree": 3, "disagree": 0}, "mean_difference": 0.01, "mean_absolute_difference_as_percent_of_the_mean_size": 3.7, "mean_absolute_difference_in_changes_between_members_as_percent_of_their_mean_size": 2.8}, "PBEsol against r²SCAN": {"on_each_member's_sign": {"agree": 3, "disagree": 0}, "on_each_pair's_order": {"agree": 3, "disagree": 0}, "mean_difference": 0.0233, "mean_absolute_difference_as_percent_of_the_mean_size": 5.2, "mean_absolute_difference_in_changes_between_members_as_percent_of_their_mean_size": 4.6}}}]}